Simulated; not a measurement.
{"material": "P4₂/mnm MgH₂(110) on P-4m2 InGaAs₂(100) [zincblende (110)]", "family": "junctions of semiconductors and insulators", "design": {"substrate": "InGaAs2", "film": "MgH2", "fit": 1}, "method": "One abrupt interface between two stoichiometric slabs in vacuum, at 0 K, with the film strained to the substrate. Indices are on the axes of each space group's standard setting. Each crystal was relaxed beforehand in r²SCAN+rVV10 in VASP. The learned potential PET-MAD ranked its faces and endings, and with D3 chose the arrangement, and but for magnetic metals and some other magnets set the film's thinning and inner displacements and each slab's far face, which DFT holds as they are. r²SCAN+rVV10 in our DFT code (PAW, 480 eV, dipole correction) relaxed up to 6 Å on each side of the interface, and the same atoms of each slab alone, for up to three pairs of endings. The values are those of the pair with the highest work of separation less the cost of its two cuts, which is the potential's less what the bare slabs gain in DFT. Band edges are those of the unstrained bulk crystals in HSE06, plus any spin–orbit shift from r²SCAN in VASP, lined up by the atoms' potentials in each slab's middle, and followed to the interface along any field there.", "check_against_measurements": {"summary": "The valence offsets were compared with published measurements on 103 pairs, whatever face was measured, and the conduction offsets on 40, many of them derived from measured gaps. They were 0.91 and 0.93 eV off (root mean square). Half of the valence offsets were within 0.38 eV, but 19 missed by over 1 eV, and the worst by 3.9 eV. Sorted afterwards, those with a face that is said to be made neutral by a partly filled plane, or with a warning of a field, did no better than predicting no change, and those with a gap of over 6 eV were about 1.2 eV off. The work and the dipole are unchecked. About a fifth of the library was added after this comparison: most of its magnets, ordered alloys and semimetals, every crystal of over 24 atoms, and those with Pr, Nd or a noble gas.", "properties": {"valence offset": {"bar": "missed, with a mean error in a change of 0.92 eV, against a bar of 0.35 and 1.76 for predicting no change", "least_change_taken_as_resolved": "0.95 eV"}, "conduction offset": {"bar": "missed, with a mean error in a change of 0.70 eV, against a bar of 0.35 and 1.42 for predicting no change", "least_change_taken_as_resolved": "0.95 eV"}}}, "warnings": ["Under this face, InGaAs₂'s ordered cell has planes with unlike shares of In and Ga, where a random alloy's are alike. So its bare levels and the values belong to this ordering and ending, and needn't be the alloy's.", "InGaAs₂ is a small ordered cell, which stands for a crystal whose mixed atoms are usually disordered. Its gap and band edges may differ from a random one's by a few tenths of an eV.", "Nothing tests how far the two crystals would react in time, or whether this interface could be grown. Other faces, endings or oxygen contents can give very different values."], "caution": "Some of these results are doubtful; see the notes after them.", "substrate": {"formula": "InGaAs2", "space_group": "P-4m2", "lattice_lengths_A": [4.129, 4.129, 5.929], "face": "(100)", "cells_in_the_ending": 1, "outer_planes_before_relaxing": "GaAs, InAs at 2.1 Å", "on_the_relaxed_bare_face": "each element's outermost atom lies at a depth of 0.0 Å for As, 0.8 Å for Ga and 2.2 Å for In", "hse06_gap_eV": 0.56, "r2scan_rvv10_gap_without_spin_orbit_coupling_eV": 0.33, "spin_orbit_coupling_included": true, "bare_ionisation_energy_eV": 5.18, "bare_electron_affinity_eV": 4.62}, "film": {"formula": "MgH2", "space_group": "P4_2/mnm", "lattice_lengths_A": [4.468, 4.468, 2.988], "face": "(110)", "cells_in_the_ending": 1, "outer_planes_before_relaxing": "H, Mg₂H₂ at 1.2 Å, H at 2.5 Å", "on_the_relaxed_bare_face": "each element's outermost atom lies at a depth of 0.0 Å for H and 1.1 Å for Mg", "note": "The lattice lengths are the unstrained crystal's, and the bare levels the strained film's.", "hse06_gap_eV": 4.88, "r2scan_rvv10_gap_without_spin_orbit_coupling_eV": 4.37, "spin_orbit_coupling_included": false, "bare_ionisation_energy_eV": 7.3, "bare_electron_affinity_eV": 2.42}, "fit": "4 cells of MgH₂(110) on 3 of InGaAs₂(100), with [001] along [001], in 73.4 Å² and 216 atoms; the film is strained by −0.8% and −2.0% in the plane and +0.2% along its normal", "values": {"valence_offset_eV": -2.28, "conduction_offset_eV": 2.04, "work_of_separation_J_per_m2": 0.53, "shortest_distance_across_A": 1.63, "interface_dipole_eV": -0.17, "alignment": "straddling (type I), with the lower conduction edge in InGaAs₂ and the higher valence edge in InGaAs₂"}, "standard_errors": {}, "definitions": {"valence_offset_eV": "The film's valence edge less the substrate's.", "conduction_offset_eV": "The film's conduction edge less the substrate's.", "work_of_separation_J_per_m2": "The energy to part the interface into two relaxed slabs, with the film still strained.", "shortest_distance_across_A": "The shortest distance between an atom of the substrate and one of the film.", "interface_dipole_eV": "How far joining raises the film's levels against the substrate's, from where a common vacuum level puts them."}, "search": ["the learned potential PET-MAD, with D3's dispersion, relaxed 32 placings of 2 pairs of endings, and has a work of separation of 0.57 J/m² for this one", "InGaAs₂ ends, before relaxing and in one cell of its face, in GaAs, InAs at 2.1 Å", "MgH₂ ends, before relaxing and in one cell of its face, in H, Mg₂H₂ at 1.2 Å, H at 2.5 Å", "InGaAs₂'s indices are on its ordered cell's axes, and its (100) is the (110) face of its parent zincblende"], "other_endings": ["in the same DFT with InGaAs₂ ending in InAs, GaAs at 2.1 Å, which ranks 0.06 J/m² behind: valence offset −2.55 eV, conduction offset +1.77 eV, dipole −0.19 eV and work of separation 0.46 J/m², with a bare ionisation energy of 4.94 eV for InGaAs₂ and H–In nearest across (its joined cell's furthest atom, of H, moved 0.89 Å)"], "bonding": "shortest distance across 1.63 Å (H–Ga, the film's atom first); contacts within 1.17 times their covalent radii and 0.7 Å of both atoms' shortest: H–Ga 2.7 per nm² at 1.63–1.70 Å, Mg–As 4.1 per nm² at 2.65–2.98 Å", "structure": {"cell_A": [[0.0, 5.929, 0.0], [-12.386, 0.0, 0.0], [0.0, 0.0, 56.0]], "symbols": "In As Ga As In As Ga As In As Ga As In As Ga As In As Ga As In As Ga As In As Ga As In As Ga As In As Ga As In As Ga As In As Ga As In As Ga As In As Ga As In As Ga As In As Ga As In As Ga As In As Ga As In As Ga As H Mg Mg H H H H Mg Mg H H H H Mg Mg H H H H Mg Mg H H H H Mg Mg H H H H Mg Mg H H H H Mg Mg H H H H Mg Mg H H H H Mg Mg H H H H Mg Mg H H H H Mg Mg H H H H Mg Mg H H H H Mg Mg H H H H Mg Mg H H H H Mg Mg H H H H Mg Mg H H H H Mg Mg H H H H Mg Mg H H H H Mg Mg H H H H Mg Mg H H H H Mg Mg H H H H Mg Mg H H H H Mg Mg H H H H Mg Mg H H H", "substrate_atoms": 72, "positions_from_the_learned_potential_A": [[-8.26, 5.51, 7.19], [-6.2, 4.1, 6.55], [-6.19, 2.98, 8.75], [-8.26, 1.6, 8.8], [-8.26, 5.92, 10.89], [-6.19, 4.31, 10.87], [-6.19, 2.96, 12.94], [-8.26, 1.6, 12.94], [-8.26, 0.0, 15.0], [-6.19, 4.33, 15.0], [-6.19, 2.96, 17.07], [-8.26, 1.6, 17.07], [-8.26, 0.0, 19.13], [-6.19, 4.33, 19.13], [-6.19, 2.96, 21.2], [-8.26, 1.6, 21.2], [-8.26, 0.0, 23.26], [-6.19, 4.33, 23.26], [-6.2, 2.94, 25.29], [-8.25, 1.56, 25.37], [-8.18, 0.06, 27.56], [-6.17, 4.34, 27.3], [-6.08, 2.94, 29.26], [-8.27, 1.81, 29.57], [-4.13, 5.51, 7.19], [-2.07, 4.1, 6.55], [-2.06, 2.98, 8.75], [-4.13, 1.6, 8.8], [-4.13, 5.92, 10.89], [-2.06, 4.31, 10.87], [-2.06, 2.96, 12.94], [-4.13, 1.6, 12.94], [-4.13, 0.0, 15.0], [-2.06, 4.33, 15.0], [-2.06, 2.96, 17.07], [-4.13, 1.6, 17.07], [-4.13, 0.0, 19.13], [-2.06, 4.33, 19.13], [-2.06, 2.96, 21.2], [-4.13, 1.6, 21.2], [-4.13, 0.0, 23.26], [-2.06, 4.33, 23.26], [-2.06, 2.97, 25.34], [-4.11, 1.59, 25.34], [-4.11, 5.9, 27.41], [-2.07, 4.23, 27.5], [-2.11, 2.57, 29.39], [-4.26, 1.31, 29.6], [-0.01, 5.51, 7.19], [-10.33, 4.1, 6.55], [-10.32, 2.98, 8.75], [-12.39, 1.6, 8.8], [-12.38, 5.92, 10.89], [-10.32, 4.31, 10.87], [-10.32, 2.96, 12.94], [0.0, 1.6, 12.94], [0.0, 0.0, 15.0], [-10.32, 4.33, 15.0], [-10.32, 2.96, 17.07], [0.0, 1.6, 17.07], [0.0, 0.0, 19.13], [-10.32, 4.33, 19.13], [-10.32, 2.96, 21.2], [0.0, 1.6, 21.2], [0.0, 0.0, 23.26], [-10.32, 4.33, 23.26], [-10.3, 2.93, 25.27], [-0.02, 1.59, 25.35], [-0.07, 5.93, 27.45], [-10.31, 4.48, 27.2], [-10.33, 2.75, 28.82], [-12.21, 1.47, 29.63], [-5.08, 3.07, 49.45], [-1.99, 3.07, 47.96], [-5.09, 4.55, 48.34], [-3.16, 4.56, 48.19], [-0.82, 4.55, 48.2], [-5.07, 3.07, 46.92], [-1.99, 3.07, 46.12], [-5.09, 3.07, 45.0], [-1.99, 4.56, 44.88], [-0.11, 4.55, 44.92], [-3.87, 4.55, 44.92], [-1.98, 3.07, 43.7], [-5.08, 3.07, 43.02], [-1.99, 3.07, 41.78], [-5.08, 4.56, 41.78], [-3.2, 4.56, 41.78], [-0.77, 4.55, 41.77], [-5.08, 3.07, 40.54], [-1.98, 3.07, 39.85], [-5.08, 3.07, 38.61], [-1.99, 4.56, 38.61], [-0.1, 4.56, 38.62], [-3.87, 4.55, 38.61], [-1.98, 3.07, 37.37], [-5.08, 3.07, 36.69], [-2.01, 3.1, 35.47], [-5.08, 4.57, 35.42], [-3.2, 4.58, 35.52], [-0.76, 4.55, 35.47], [-4.93, 3.05, 34.29], [-2.07, 3.2, 33.51], [-5.05, 3.09, 32.41], [-2.06, 4.68, 32.28], [-0.1, 4.49, 32.15], [-3.96, 4.62, 32.12], [-2.07, 3.22, 30.95], [-11.28, 3.07, 49.45], [-8.18, 3.07, 47.96], [-11.28, 4.55, 48.34], [-9.35, 4.56, 48.19], [-7.01, 4.55, 48.2], [-11.27, 3.07, 46.92], [-8.18, 3.07, 46.12], [-11.28, 3.07, 45.0], [-8.18, 4.56, 44.88], [-6.3, 4.55, 44.92], [-10.06, 4.55, 44.92], [-8.18, 3.07, 43.7], [-11.27, 3.07, 43.02], [-8.18, 3.07, 41.78], [-11.28, 4.56, 41.78], [-9.39, 4.56, 41.78], [-6.97, 4.55, 41.77], [-11.27, 3.07, 40.54], [-8.18, 3.07, 39.85], [-11.28, 3.07, 38.61], [-8.18, 4.56, 38.61], [-6.29, 4.56, 38.62], [-10.06, 4.55, 38.61], [-8.18, 3.07, 37.37], [-11.27, 3.07, 36.69], [-8.2, 3.04, 35.46], [-11.27, 4.56, 35.48], [-9.39, 4.53, 35.48], [-6.99, 4.51, 35.39], [-11.15, 3.11, 34.23], [-8.37, 2.92, 33.38], [-11.23, 3.07, 32.39], [-8.06, 4.49, 32.46], [-6.25, 4.43, 32.86], [-10.01, 4.52, 31.9], [-5.92, 3.85, 30.59], [-5.08, 0.11, 49.45], [-1.99, 0.11, 47.96], [-5.09, 1.59, 48.34], [-3.16, 1.59, 48.19], [-0.82, 1.59, 48.2], [-5.07, 0.1, 46.92], [-1.99, 0.11, 46.12], [-5.09, 0.11, 45.0], [-1.99, 1.59, 44.88], [-0.11, 1.59, 44.92], [-3.87, 1.59, 44.92], [-1.98, 0.11, 43.7], [-5.08, 0.11, 43.02], [-1.99, 0.11, 41.78], [-5.08, 1.59, 41.78], [-3.2, 1.6, 41.78], [-0.77, 1.59, 41.77], [-5.08, 0.11, 40.54], [-1.98, 0.11, 39.85], [-5.08, 0.11, 38.61], [-1.99, 1.59, 38.61], [-0.1, 1.6, 38.62], [-3.87, 1.59, 38.61], [-1.98, 0.11, 37.37], [-5.08, 0.11, 36.69], [-1.98, 0.11, 35.5], [-5.06, 1.58, 35.46], [-3.17, 1.59, 35.48], [-0.77, 1.63, 35.41], [-5.06, 0.14, 34.19], [-1.98, 0.08, 33.64], [-5.29, 0.11, 32.19], [-2.05, 1.6, 32.46], [-0.16, 1.72, 32.6], [-3.91, 1.59, 32.48], [-1.85, 0.23, 31.21], [-11.28, 0.11, 49.45], [-8.18, 0.11, 47.96], [-11.28, 1.59, 48.34], [-9.35, 1.59, 48.19], [-7.01, 1.59, 48.2], [-11.27, 0.1, 46.92], [-8.18, 0.11, 46.12], [-11.28, 0.11, 45.0], [-8.18, 1.59, 44.88], [-6.3, 1.59, 44.92], [-10.06, 1.59, 44.92], [-8.18, 0.11, 43.7], [-11.27, 0.11, 43.02], [-8.18, 0.11, 41.78], [-11.28, 1.59, 41.78], [-9.39, 1.6, 41.78], [-6.97, 1.59, 41.77], [-11.27, 0.11, 40.54], [-8.18, 0.11, 39.85], [-11.28, 0.11, 38.61], [-8.18, 1.59, 38.61], [-6.29, 1.6, 38.62], [-10.06, 1.59, 38.61], [-8.18, 0.11, 37.37], [-11.27, 0.11, 36.69], [-8.18, 0.09, 35.48], [-11.28, 1.58, 35.43], [-9.4, 1.57, 35.48], [-6.98, 1.59, 35.39], [-11.25, 0.05, 34.13], [-8.35, 0.06, 33.59], [-11.5, 0.17, 32.17], [-8.21, 1.35, 32.2], [-6.34, 1.71, 32.35], [-10.14, 1.51, 32.18], [-7.41, 5.74, 31.33]], "relaxed_positions_A": [[-8.26, 5.51, 7.19], [-6.2, 4.1, 6.55], [-6.19, 2.98, 8.75], [-8.26, 1.6, 8.8], [-8.26, 5.92, 10.89], [-6.19, 4.31, 10.87], [-6.19, 2.96, 12.94], [-8.26, 1.6, 12.94], [-8.26, 0.0, 15.0], [-6.19, 4.33, 15.0], [-6.19, 2.96, 17.07], [-8.26, 1.6, 17.07], [-8.26, 0.0, 19.13], [-6.19, 4.33, 19.13], [-6.19, 2.96, 21.2], [-8.26, 1.6, 21.2], [-8.26, 0.0, 23.26], [-6.19, 4.33, 23.26], [-6.21, 2.94, 25.29], [-8.25, 1.57, 25.37], [-8.18, 0.07, 27.56], [-6.17, 4.36, 27.28], [-6.06, 2.93, 29.24], [-8.26, 1.82, 29.56], [-4.13, 5.51, 7.19], [-2.07, 4.1, 6.55], [-2.06, 2.98, 8.75], [-4.13, 1.6, 8.8], [-4.13, 5.92, 10.89], [-2.06, 4.31, 10.87], [-2.06, 2.96, 12.94], [-4.13, 1.6, 12.94], [-4.13, 0.0, 15.0], [-2.06, 4.33, 15.0], [-2.06, 2.96, 17.07], [-4.13, 1.6, 17.07], [-4.13, 0.0, 19.13], [-2.06, 4.33, 19.13], [-2.06, 2.96, 21.2], [-4.13, 1.6, 21.2], [-4.13, 0.0, 23.26], [-2.06, 4.33, 23.26], [-2.06, 2.98, 25.34], [-4.11, 1.6, 25.34], [-4.1, 5.9, 27.4], [-2.07, 4.23, 27.51], [-2.11, 2.55, 29.39], [-4.26, 1.29, 29.6], [-0.01, 5.51, 7.19], [-10.33, 4.1, 6.55], [-10.32, 2.98, 8.75], [-12.39, 1.6, 8.8], [-12.38, 5.92, 10.89], [-10.32, 4.31, 10.87], [-10.32, 2.96, 12.94], [0.0, 1.6, 12.94], [0.0, 0.0, 15.0], [-10.32, 4.33, 15.0], [-10.32, 2.96, 17.07], [0.0, 1.6, 17.07], [0.0, 0.0, 19.13], [-10.32, 4.33, 19.13], [-10.32, 2.96, 21.2], [0.0, 1.6, 21.2], [0.0, 0.0, 23.26], [-10.32, 4.33, 23.26], [-10.31, 2.93, 25.26], [-0.02, 1.59, 25.35], [-0.07, 5.92, 27.44], [-10.3, 4.48, 27.19], [-10.33, 2.76, 28.81], [-12.2, 1.46, 29.63], [-5.09, 3.07, 49.48], [-1.99, 3.07, 47.99], [-5.09, 4.55, 48.37], [-3.16, 4.55, 48.22], [-0.82, 4.55, 48.23], [-5.08, 3.06, 46.95], [-1.99, 3.07, 46.15], [-5.09, 3.07, 45.03], [-1.99, 4.55, 44.92], [-0.11, 4.55, 44.95], [-3.87, 4.55, 44.95], [-1.99, 3.07, 43.73], [-5.08, 3.07, 43.05], [-1.99, 3.07, 41.81], [-5.08, 4.55, 41.81], [-3.2, 4.56, 41.81], [-0.78, 4.55, 41.8], [-5.08, 3.07, 40.57], [-1.99, 3.07, 39.88], [-5.08, 3.07, 38.64], [-1.99, 4.55, 38.64], [-0.1, 4.56, 38.65], [-3.87, 4.55, 38.64], [-1.99, 3.07, 37.4], [-5.08, 3.07, 36.72], [-2.01, 3.1, 35.48], [-5.09, 4.56, 35.43], [-3.2, 4.57, 35.54], [-0.77, 4.55, 35.49], [-4.95, 3.06, 34.3], [-2.05, 3.2, 33.52], [-5.06, 3.08, 32.39], [-2.06, 4.67, 32.28], [-0.11, 4.49, 32.14], [-3.96, 4.62, 32.12], [-2.08, 3.2, 30.96], [-11.28, 3.07, 49.48], [-8.18, 3.07, 47.99], [-11.28, 4.55, 48.37], [-9.35, 4.55, 48.22], [-7.02, 4.55, 48.23], [-11.27, 3.06, 46.95], [-8.18, 3.07, 46.15], [-11.28, 3.07, 45.03], [-8.18, 4.55, 44.92], [-6.31, 4.55, 44.95], [-10.06, 4.55, 44.95], [-8.18, 3.07, 43.73], [-11.28, 3.07, 43.05], [-8.18, 3.07, 41.81], [-11.28, 4.55, 41.81], [-9.39, 4.56, 41.81], [-6.97, 4.55, 41.8], [-11.28, 3.07, 40.57], [-8.18, 3.07, 39.88], [-11.28, 3.07, 38.64], [-8.18, 4.55, 38.64], [-6.29, 4.56, 38.65], [-10.07, 4.55, 38.64], [-8.18, 3.07, 37.4], [-11.28, 3.07, 36.72], [-8.2, 3.04, 35.47], [-11.28, 4.56, 35.49], [-9.39, 4.53, 35.49], [-6.99, 4.51, 35.43], [-11.17, 3.11, 34.24], [-8.36, 2.92, 33.39], [-11.25, 3.07, 32.38], [-8.05, 4.49, 32.46], [-6.24, 4.44, 32.86], [-10.02, 4.53, 31.9], [-5.92, 3.84, 30.58], [-5.09, 0.1, 49.48], [-1.99, 0.11, 47.99], [-5.09, 1.59, 48.37], [-3.16, 1.59, 48.22], [-0.82, 1.59, 48.23], [-5.08, 0.1, 46.95], [-1.99, 0.1, 46.15], [-5.09, 0.1, 45.03], [-1.99, 1.59, 44.92], [-0.11, 1.58, 44.95], [-3.87, 1.58, 44.95], [-1.99, 0.1, 43.73], [-5.08, 0.1, 43.05], [-1.99, 0.11, 41.81], [-5.08, 1.59, 41.81], [-3.2, 1.59, 41.81], [-0.78, 1.58, 41.8], [-5.08, 0.1, 40.57], [-1.99, 0.1, 39.88], [-5.08, 0.11, 38.64], [-1.99, 1.59, 38.64], [-0.1, 1.59, 38.65], [-3.87, 1.58, 38.64], [-1.99, 0.1, 37.4], [-5.08, 0.1, 36.72], [-1.99, 0.11, 35.51], [-5.06, 1.58, 35.46], [-3.18, 1.6, 35.5], [-0.77, 1.62, 35.44], [-5.08, 0.13, 34.21], [-1.98, 0.08, 33.65], [-5.28, 0.11, 32.14], [-2.05, 1.6, 32.45], [-0.16, 1.71, 32.62], [-3.91, 1.61, 32.51], [-1.86, 0.23, 31.22], [-11.28, 0.1, 49.48], [-8.18, 0.11, 47.99], [-11.28, 1.59, 48.37], [-9.35, 1.59, 48.22], [-7.02, 1.59, 48.23], [-11.27, 0.1, 46.95], [-8.18, 0.1, 46.15], [-11.28, 0.1, 45.03], [-8.18, 1.59, 44.92], [-6.31, 1.58, 44.95], [-10.06, 1.58, 44.95], [-8.18, 0.1, 43.73], [-11.28, 0.1, 43.05], [-8.18, 0.11, 41.81], [-11.28, 1.59, 41.81], [-9.39, 1.59, 41.81], [-6.97, 1.58, 41.8], [-11.28, 0.1, 40.57], [-8.18, 0.1, 39.88], [-11.28, 0.11, 38.64], [-8.18, 1.59, 38.64], [-6.29, 1.59, 38.65], [-10.07, 1.58, 38.64], [-8.18, 0.1, 37.4], [-11.28, 0.1, 36.72], [-8.18, 0.09, 35.49], [-11.29, 1.58, 35.43], [-9.41, 1.57, 35.49], [-6.98, 1.59, 35.43], [-11.27, 0.06, 34.15], [-8.35, 0.06, 33.59], [-11.48, 0.17, 32.12], [-8.2, 1.34, 32.17], [-6.34, 1.7, 32.34], [-10.14, 1.52, 32.19], [-7.39, 5.74, 31.33]], "largest_force_eV_per_A": 0.072}, "notes_on_the_results": {"warnings": ["The joined cell has rearranged, moving an atom of H in MgH₂ by 2.4 Å, and another search could end elsewhere.", "The crystals have begun to react or mix, and the values include that. These atoms have lost at least half of their shortest bonds to their own crystal, and are bonded to the other: 1 H of MgH₂ (from Mg to Ga)."]}, "run_times": ["structure search with the learned potential PET-MAD and D3 (216 atoms): 516 s on 16 vCPUs (AMD EPYC).", "r²SCAN+rVV10 potentials and edges of a bulk crystal in our DFT code, 2 runs (4 to 6 atoms): 4 to 6 s each on 16 vCPUs (AMD EPYC).", "HSE06 band edges of a bulk crystal in our DFT code, 2 runs (4 to 6 atoms): 4 to 7 s each on 16 vCPUs (AMD EPYC).", "r²SCAN+rVV10 relaxation of a slab in our DFT code, 5 runs (72 to 216 atoms): 70 to 777 s each on 16 vCPUs (AMD EPYC).", "r²SCAN+rVV10 single point of a slab in our DFT code, 5 runs (72 to 216 atoms): 35 to 341 s each on 16 vCPUs (AMD EPYC, Intel Xeon)."]}